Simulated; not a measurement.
{"property": "nucleation of a metal on a surface: a small cluster, flat against heaped", "metal": "Ta", "atoms": 4, "substrate": "bare TiN(111), ending in Ti", "series": ["Ta clusters on bare TiN(111), ending in Ti, by the number of atoms", "Clusters of 4 atoms on bare TiN(111), ending in Ti, by the metal", "Clusters of 4 Ta atoms, by the substrate"], "slab": "The slab was cut from the bulk crystal, with 7 atomic layers, of which 4 are Ti. The lowest 3 are held at the bulk's places. A held layer of O covers its back. Its cell has 96 atoms. This slab's lowest state is magnetic in r²SCAN+rVV10, and more weakly so in RPBE, which wasn't checked against a measurement.", "method": "Plane-wave PAW DFT, with a dipole correction, a 3×3 k-mesh and 0.15 eV of Gaussian smearing, from which the energies are extrapolated to none. PBEsol (cutoff 510 eV) chose the structures. r²SCAN+rVV10 (570 eV) and RPBE (510 eV) relaxed those again wherever they give a value, with no wider search. All are on r²SCAN+rVV10's lattice. In the DFT code each final energy had a search for lower electronic states with collinear spins, which doesn't try every magnetic order. There is no spin–orbit, zero-point or thermal term, and no vibrations were calculated. The free atom is in each method's lowest state, which needn't be the real atom's.", "search": "The learned potentials PET-MAD-S v1.6.0 and PET-OMat-S v1.0.0 (with D3) and a third one relaxed 450 random, grown and altered starts, and any that split or came within 4.3 Å of its periodic image was dropped. PBEsol at 450 eV on a 2×2 k-mesh shifted off Γ began to relax 16 of their low structures, and went on with 5, of which 4 had the full settings. A potential also chose some of the relaxations' steps, but every structure here ends on DFT's own forces (at most 0.06 eV/Å, or 0.08 in the other relaxed methods).", "definitions": "A cluster is heaped if an atom sits on top of others, or stands over 1.2 Å above one and clearly further from the slab, so an upright one counts. Any other is called flat, and can be tilted, puckered or even three-dimensional. Either may be a saddle. One under which a bond of the slab has parted counts apart, as reacted. Reactions, alloying and defects weren't searched for. But for their difference, the energies are of the lower of flat and heaped, and a positive binding is a gain.", "known_errors": "This method missed our own marks against measurements. In r²SCAN+rVV10, dimers' binding on metals had a median error of 47% (0.09 eV; always guessing the measured median gives 34%), too strong in 6 of 14, with the right sign in 10 of 11 changes over 0.1 eV. Lone atoms' binding, nearly all on metals, had a median error of 26% (0.53 eV; always guessing the measured median gives 15%), too strong in 21 of 26, with the right sign in 48 of 62 changes over 0.1 eV. Whether the flat cluster of six is the lower gave the observed wetting in 50 of 59 pairs, and wrongly said 'wets' in 9 and 'does not wet' in 0, while guessing that metals alone are wetted gets 50. No nitride, silica or passivated face was among these. A search of twice the effort from another seed, on 25 random pairs of this sort, ended over 0.1 eV lower for 8 of 129 structures and as much higher for 1 (by at most 1.2 eV, or 11% of that one's binding against free atoms). It found 6 forms that the first hadn't, and missed 3. With a denser mesh (and a metal one layer thicker) or a wider sheet, the binding per atom of 12 clusters of four against free atoms moved by at most 0.09 eV (2%). Heaped less flat moved by at most 0.11 eV (10% of its mean size), but for one case whose new search missed the lowest heap, by 2.0 eV.", "doubts": ["Some of these results are doubtful; see the notes after them."], "energies_eV": {"heaped less flat, for the whole cluster (positive if flat is lower)": {"PBEsol": 1.77, "r²SCAN+rVV10": 1.78, "RPBE": 1.6}, "binding per atom, against lone adatoms": {"PBEsol": 1.2, "r²SCAN+rVV10": 0.89, "RPBE": 0.98}, "binding of the last atom, against a lone adatom": {"PBEsol": 1.63, "r²SCAN+rVV10": 1.31, "RPBE": 1.34}, "energy per atom over the bulk metal": {"PBEsol": 1.11, "r²SCAN+rVV10": 1.2, "RPBE": 0.97}, "binding per atom, against free atoms": {"PBEsol": 7.83, "r²SCAN+rVV10": 7.11, "RPBE": 6.51}, "binding against two clusters, of 2 and 2 atoms": {"PBEsol": 1.44, "r²SCAN+rVV10": 1.47, "RPBE": 1.34}}, "agreement_on_the_sign": {"heaped less flat, for the whole cluster (positive if flat is lower)": "all 3 methods agree", "binding per atom, against lone adatoms": "all 3 methods agree"}, "structures_in_PBEsol": {"surface_cell_ang": [[10.35, 0.0], [-5.17, 8.96]], "flat": {"shape": "planar", "raised_atoms": 0, "distances_between_neighbours_ang": [2.56, 2.56, 2.65, 2.66, 2.87], "each_atom's_nearest_in_the_slab_ang": ["Ti 2.81, Ti 2.83, Ti 2.87", "Ti 2.64, Ti 2.65", "Ti 2.82, Ti 2.82, Ti 2.88", "Ti 2.63, Ti 2.76, Ti 2.77"], "heights_over_the_clean_slab's_highest_atom_but_H_ang": [2.28, 2.16, 2.28, 2.12], "largest_move_of_a_slab_atom_but_H_ang": 0.1, "bader_charge_e": -1.88, "atoms'_Hirshfeld_moments_muB": [0.0, 0.0, 0.0, 0.0], "moment_of_the_cell_muB": 0.0, "work_function_eV": 3.52, "binding_within_the_cluster_lifted_off_and_frozen_eV": 16.64, "binding_of_that_frozen_cluster_to_the_slab_eV": 14.67, "distance_to_its_periodic_image_ang": 6.0, "atoms_from_its_middle_ang": ["Ta 1.26 -0.68 0.07", "Ta 1.07 1.87 -0.05", "Ta -1.23 0.73 0.07", "Ta -1.09 -1.91 -0.09"], "nearest_slab_atoms_ang": ["Ti -0.36 -0.61 -2.25", "Ti -0.40 2.28 -2.21", "Ti 2.16 0.80 -2.21", "Ti -0.41 -3.58 -2.18", "Ti -2.90 -2.14 -2.17", "Ti 2.13 -2.12 -2.19", "Ti -2.92 0.79 -2.19", "Ti 2.18 3.80 -2.17"]}, "heaped": {"shape": "three-dimensional", "raised_atoms": 1, "distances_between_neighbours_ang": [2.51, 2.51, 2.51, 2.86, 2.87, 2.87], "each_atom's_nearest_in_the_slab_ang": ["Ti 2.55, Ti 2.71", "Ti 2.55, Ti 2.71", "Ti 2.55, Ti 2.71", "Ti 4.03"], "heights_over_the_clean_slab's_highest_atom_but_H_ang": [2.13, 2.13, 2.13, 4.01], "largest_move_of_a_slab_atom_but_H_ang": 0.14, "bader_charge_e": -1.25, "atoms'_Hirshfeld_moments_muB": [0.0, 0.0, 0.0, 0.0], "moment_of_the_cell_muB": 0.0, "work_function_eV": 3.79, "binding_within_the_cluster_lifted_off_and_frozen_eV": 18.0, "binding_of_that_frozen_cluster_to_the_slab_eV": 11.53, "distance_to_its_periodic_image_ang": 7.5, "atoms_from_its_middle_ang": ["Ta -1.41 -0.87 -0.47", "Ta -0.05 1.65 -0.47", "Ta 1.46 -0.78 -0.47", "Ta 0.00 0.00 1.41"], "nearest_slab_atoms_ang": ["Ti -2.55 -1.47 -2.67", "Ti 2.54 -1.47 -2.67", "Ti 0.01 2.94 -2.67", "Ti 0.00 0.00 -2.62", "Ti -0.01 -2.87 -2.52", "Ti 2.49 1.43 -2.52", "Ti -2.48 1.44 -2.52"]}}, "lone_adatom": {"binding_against_the_free_atom_eV": {"PBEsol": 6.62, "r²SCAN+rVV10": 6.21, "RPBE": 5.53}, "in_PBEsol": {"each_atom's_nearest_in_the_slab_ang": ["Ti 2.58, Ti 2.60, Ti 2.60"], "heights_over_the_clean_slab's_highest_atom_but_H_ang": [1.97], "largest_move_of_a_slab_atom_but_H_ang": 0.08, "bader_charge_e": -0.6, "atoms'_Hirshfeld_moments_muB": [1.5], "moment_of_the_cell_muB": -2.1, "work_function_eV": 4.1}}, "free_atom's_unpaired_electrons": {"PBEsol": 3.0, "r²SCAN+rVV10": 3.0, "RPBE": 3.0}, "bulk_metal_cohesive_energy_eV": {"PBEsol": 8.93, "r²SCAN+rVV10": 8.3, "RPBE": 7.48}, "clean_slab_in_PBEsol": {"work_function_eV": 4.6}, "other_runs": "Those of the lone adatom, the clean slab and the other references are in this pair's record of two atoms, and each smaller cluster's in its own.", "notes_on_the_results": {"doubts": ["Under the lone adatom, the slab's own moment changed by -4 μB in PBEsol.", "Under the flat cluster of 3, the slab's own moment changed by -7 μB in PBEsol.", "Under the flat cluster, the slab's own moment changed by -7 μB in PBEsol.", "Under the heaped cluster, the slab's own moment changed by -7 μB in PBEsol.", "The program questioned the state or energy of the lone adatom in r²SCAN+rVV10 (unconfirmed_state) and the lone adatom in RPBE (unconfirmed_state).", "The clean slab is magnetic in PBEsol, r²SCAN+rVV10 and RPBE, which may be an artefact, and the energies there include whatever of that magnetism the metal quenches."]}, "run_times": ["relaxations with a learned potential, and not DFT, 5 runs (100 atoms): 1 to 20 s each on one shared H100.", "search for a cluster's structures on the learned potential PET-MAD-S v1.6.0 (100 atoms): 328 s on 8 vCPUs (AMD EPYC).", "search for a cluster's structures on the learned potential PET-OMat-S v1.0.0 (100 atoms): 437 s on 8 vCPUs (AMD EPYC).", "PBEsol points of a first look at a cluster, in the DFT code, 8 runs (100 atoms): 96 to 528 s each on 16 vCPUs (AMD EPYC, Intel Xeon).", "PBEsol points of a first look at a cluster (first steps chosen on PET-MAD-S v1.6.0, corrected to them), in the DFT code, 4 runs (100 atoms): 131 to 638 s each on 16 vCPUs (AMD EPYC, Intel Xeon).", "PBEsol points of a first look at a cluster (first steps chosen on PET-OMat-S v1.0.0, corrected to them), in the DFT code, 4 runs (100 atoms): 112 to 510 s each on 16 vCPUs (AMD EPYC, Intel Xeon).", "PBEsol points that relax a cluster (first steps chosen on PET-MAD-S v1.6.0, corrected to them), in the DFT code (100 atoms): 621 s on 16 vCPUs (Intel Xeon).", "PBEsol points that relax a cluster, in the DFT code (100 atoms): 304 s on 16 vCPUs (Intel Xeon).", "PBEsol points that relax a cluster (first steps chosen on PET-OMat-S v1.0.0, corrected to them), in the DFT code (100 atoms): 155 s on 16 vCPUs (AMD EPYC).", "PBEsol points that relax a cluster, with the search for lower states, in the DFT code (100 atoms): 1,016 s on 32 vCPUs (Intel Xeon).", "PBEsol points that relax a cluster, with the search for lower states (first steps chosen on PET-OMat-S v1.0.0, corrected to them), in the DFT code (100 atoms): 1,431 s on 32 vCPUs (Intel Xeon).", "PBEsol points that relax a cluster, with the search for lower states (first steps chosen on PET-MAD-S v1.6.0, corrected to them), in the DFT code, 2 runs (100 atoms): 868 to 1,252 s each on 32 vCPUs (AMD EPYC).", "r²SCAN+rVV10 points that relax a cluster, with the search for lower states, in the DFT code (100 atoms): 2,105 s on 32 vCPUs (AMD EPYC 9755).", "RPBE points that relax a cluster, with the search for lower states, in the DFT code (100 atoms): 1,245 s on 32 vCPUs (Intel Xeon).", "PBEsol single points of a cluster lifted off its slab, with the search for lower states, in the DFT code, 2 runs (4 atoms): 37 to 57 s each on 8 vCPUs (AMD EPYC, Intel Xeon).", "r²SCAN+rVV10 points that relax a cluster, with the search for lower states (first steps chosen on PET-MAD-S v1.6.0, corrected to them), in the DFT code (100 atoms): 835 s on 32 vCPUs (AMD EPYC).", "RPBE points that relax a cluster, with the search for lower states (first steps chosen on PET-MAD-S v1.6.0, corrected to them), in the DFT code (100 atoms): 839 s on 32 vCPUs (Intel Xeon)."]}